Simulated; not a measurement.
{"formula": "LaIrSnH2", "space_group": "P6_3/mmc", "property": "magnetic ground state among collinear orders", "method": {"name": "r²SCAN", "program": "dft", "known_error": "On metals with no moment on V to Ni or in an f shell in our tests, it told rightly whether a magnet has a net moment or is an antiferromagnet in 4 of 7, gave moments to 7 of 18 that have no magnetic order, and made weak magnets' moments several times too large. Its competing phases and elements may have used any of our builds. Put on one zero, their energies agreed within 0.13 meV per atom in nine of ten, but about one magnetic run in fifty ended in another state."}, "notes": ["The moments are spins alone, and a site's is that within a sphere whose radius is about 0.4 of its atom's shortest bond.", "The values with spin–orbit coupling rest on a further run, with no atom moved and the spins started along c. All the others leave it out.", "The polarisation is averaged over about 0.1 eV."], "caution": "Some of these results are doubtful; see the notes after them.", "values": {"magnetic_order": "ferromagnetic", "kind_of_order_is_decided_in_this_method": false, "net_moment_μB_per_formula_unit": 0.29, "magnetisation_T": 0.042, "site_moments_μB": {"Ir": 0.05, "Sn": 0.03}, "spin_polarisation_at_fermi_level_percent": 8, "with_spin_orbit": {"net_spin_moment_μB_per_formula_unit": 0.2}, "without_it_on_the_same_k_points": {"net_spin_moment_μB_per_formula_unit": 0.28}, "list_of_orders": [{"order": "parallel spins", "energy_meV_per_magnetic_atom": -2.9}, {"order": "no moments", "energy_meV_per_magnetic_atom": 0}]}, "structure": {"cell": {"a": 4.59, "c": 8.683}, "sites": [["La", "2a", 0, 0, 0], ["Ir", "2c", "1/3", "2/3", 0.25], ["Sn", "2d", "1/3", "2/3", 0.75], ["H", "4f", "1/3", "2/3", 0.0547]], "relaxed_in": "r²SCAN", "starting_structure": "a guess, made by putting other elements into another crystal's structure, and relaxing or resizing it with learned potentials"}, "ground_state": {"method": "r²SCAN", "program": "dft", "energy_above_hull_meV_per_atom": 0}, "notes_on_the_results": {"notes": ["By their coarse meshes of k-points, the list's energies can be several meV off.", "The magnetic order is undecided, since the lowest states are too close to rank with confidence. The values are for one of them. DFT often gives a metal weak moments that the real one lacks, so this one's may not be real.", "This is the lowest state found from seven collinear starts. The list's distances and energies, per Ir, are from rougher runs with fewer k-points, on the structure relaxed from parallel spins. With the full k-points, and relaxed only where that promised a gain, the best other state lies 2.8 meV per Ir higher. Most of the moment lies outside the spheres of the atoms that count as magnetic, so these energies aren't couplings between those atoms' spins."]}}